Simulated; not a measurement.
{"formula": "Cm2H4Se", "space_group": "R-3m", "property": "magnetic ground state among collinear orders", "method": {"name": "r²SCAN", "program": "dft", "known_error": "On compounds of Ce, Yb and the actinides in our tests, it told rightly whether a magnet has a net moment or is an antiferromagnet in 29 of 41, and gave moments to 30 of 43 that have no magnetic order."}, "notes": ["The moments are spins alone, and a site's is that within a sphere whose radius is about 0.4 of its atom's shortest bond.", "The values with spin–orbit coupling rest on a further run, with no atom moved and the spins started along c. All the others leave it out.", "Nearly all the compounds of Cm from which the hull is built are copies of like elements' compounds, so a missing competing phase is likelier than usual.", "The gap in r²SCAN is typically 20 to 30% too narrow, by our tests.", "With spin–orbit coupling a gap in r²SCAN is usually too narrow, so it needn't be nearer the real one than the gap without."], "caution": "Some of these results are doubtful; see the notes after them.", "values": {"magnetic_order": "antiferromagnetic", "kind_of_order_is_decided_in_this_method": true, "net_moment_μB_per_formula_unit": 0.0, "site_moments_μB": {"Cm": [6.27, -6.27]}, "with_spin_orbit": {"sizes_of_spin_moments_μB": {"Cm": 6.08}}, "without_it_on_the_same_k_points": {"sizes_of_spin_moments_μB": {"Cm": 6.26}}, "list_of_orders": [{"order": "the ground state's order (spins opposed in none of the Cm–Cm pairs at 3.86 Å, all at 3.97 Å, all at 4.60 Å and all at 6.01 Å)", "energy_meV_per_magnetic_atom": -12.6}, {"order": "spins opposed in none of the Cm–Cm pairs at 3.86 Å, none at 3.97 Å, all at 4.60 Å and all at 6.01 Å", "energy_meV_per_magnetic_atom": -10.3}, {"order": "spins opposed in 2/3 of the Cm–Cm pairs at 3.86 Å, 1/3 at 3.97 Å, 1/3 at 4.60 Å and all at 6.01 Å", "energy_meV_per_magnetic_atom": -9.3}, {"order": "spins opposed in 2/3 of the Cm–Cm pairs at 3.86 Å, 2/3 at 3.97 Å, 1/3 at 4.60 Å and all at 6.01 Å", "energy_meV_per_magnetic_atom": -8.1}, {"order": "parallel spins", "energy_meV_per_magnetic_atom": 0}]}, "structure": {"cell": {"a": 3.862, "c": 21.92}, "sites": [["Cm", "6c", 0, 0, 0.2415], ["H", "6c", 0, 0, 0.1374], ["H", "6c", 0, 0, 0.4343], ["Se", "3a", 0, 0, 0]], "relaxed_in": "r²SCAN", "starting_structure": "a guess, made by putting other elements into another crystal's structure, with its cell estimated from like compounds, by learned potentials and a fit to DFT's volumes"}, "ground_state": {"method": "r²SCAN", "program": "dft", "energy_above_hull_meV_per_atom": 0}, "notes_on_the_results": {"notes": ["By their coarse meshes of k-points, the list's energies can be several meV off.", "Spins are parallel out to 3.86 Å, and opposed in all of the Cm–Cm pairs at 3.97 Å and in all at 4.60 Å. The spins form alternating (001) layers, 3.3 to 4.0 Å apart. The pairs that Se bridges at over 140° are Cm–Se–Cm at 6.01 Å (180°), all opposed.", "This is the lowest state found from eight collinear starts. The list's distances and energies, per Cm, are from rougher runs with fewer k-points, on the structure relaxed from parallel spins. With the full k-points, and relaxed only where that promised a gain, this state lies 11.6 meV per Cm below parallel spins. Relaxing this order promised next to no gain, so its structure is the one to which the parallel start relaxed. In rougher runs, whose k-points may differ, another magnetic order lies only 2.3 meV per Cm above the one that is given, and has a gap in r²SCAN that is about 0.9 eV narrower. The list leaves out further states, from −5.5 up."]}}